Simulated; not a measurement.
{"formula": "Y2Ti2SiO9", "space_group": "C2/m", "property": "infrared spectrum", "method": {"name": "r²SCAN, from the harmonic vibrations at Γ and the Born charges", "program": "dft", "known_error": "In our tests of r²SCAN on 200 measured infrared and Raman lines of 41 crystals, half of the frequencies were within 1.6% and nine in ten within 7%, soft ones worst, but no intensity was compared with a measurement."}, "notes": ["By symmetry, the optical modes are 24Ag + 18Bg, seen in Raman spectra alone; and 15Au + 24Bu, seen in infrared spectra alone.", "Only a few kinds of bond are examined in naming a mode's motion, so it may also stretch others.", "The lines are at their harmonic, transverse frequencies, and a negative one is imaginary. Stability away from Γ wasn't calculated. Intensities are areas, averaged over directions and for a mole of the formula as it's written. A relative one has the largest as 100, and is null where symmetry forbids the line. Brackets give the direction of the field that is absorbed. Only the main shares of the kinetic energy are given.", "The remaining notes are on the crystal's structure and ground state.", "In a wide-gap oxide of Ti, V, Nb, Ta, Mo or W, the gap in r²SCAN is typically 0 to 15% below the measured edge of absorption, by our tests."], "caution": "Some of these results are doubtful; see the notes after them.", "values": {"infrared_active_lines": 39, "strongest_line_cm-1": 509, "its_intensity_km_per_mol": 1310, "total_intensity_km_per_mol": 17661, "highest_polar_longitudinal_frequency_cm-1": 1135, "lines": [{"frequency_cm-1": -24, "symmetry": "Bg", "relative_intensity": null, "raman_active": true, "kinetic_energy": "O 43%, Y 41%, Ti 16%"}, {"frequency_cm-1": 63, "symmetry": "Au (∥ b)", "relative_intensity": 20, "raman_active": false, "kinetic_energy": "Y 44%, O 41%"}, {"frequency_cm-1": 74, "symmetry": "Bu (⊥ b)", "relative_intensity": 22, "raman_active": false, "kinetic_energy": "O 67%, Y 24%"}, {"frequency_cm-1": 77, "symmetry": "Ag", "relative_intensity": null, "raman_active": true, "kinetic_energy": "Y 81%, O 17%"}, {"frequency_cm-1": 88, "symmetry": "Bg", "relative_intensity": null, "raman_active": true, "kinetic_energy": "Y 52%, O 28%, Ti 20%"}, {"frequency_cm-1": 99, "symmetry": "Bu (⊥ b)", "relative_intensity": 25, "raman_active": false, "kinetic_energy": "Y 71%"}, {"frequency_cm-1": 114, "symmetry": "Ag", "relative_intensity": null, "raman_active": true, "kinetic_energy": "O 49%, Y 48%"}, {"frequency_cm-1": 118, "symmetry": "Au (∥ b)", "relative_intensity": 0, "raman_active": false, "kinetic_energy": "Y 67%, O 17%, Ti 16%"}, {"frequency_cm-1": 120, "symmetry": "Bu (⊥ b)", "relative_intensity": 25, "raman_active": false, "kinetic_energy": "Y 72%"}, {"frequency_cm-1": 132, "symmetry": "Bg", "relative_intensity": null, "raman_active": true, "kinetic_energy": "Ti 82%"}, {"frequency_cm-1": 144, "symmetry": "Ag", "relative_intensity": null, "raman_active": true, "kinetic_energy": "Y 48%, O 43%"}, {"frequency_cm-1": 146, "symmetry": "Bu (⊥ b)", "relative_intensity": 2, "raman_active": false, "kinetic_energy": "Y 47%, Ti 30%, O 23%"}, {"frequency_cm-1": 150, "symmetry": "Bg", "relative_intensity": null, "raman_active": true, "kinetic_energy": "O 43%, Y 36%"}, {"frequency_cm-1": 161, "symmetry": "Au (∥ b)", "relative_intensity": 48, "raman_active": false, "kinetic_energy": "Ti 49%, O 39%"}, {"frequency_cm-1": 165, "symmetry": "Bg", "relative_intensity": null, "raman_active": true, "kinetic_energy": "O 43%, Ti 23%, Y 22%"}, {"frequency_cm-1": 167, "symmetry": "Ag", "relative_intensity": null, "raman_active": true, "kinetic_energy": "Y 89%"}, {"frequency_cm-1": 183, "symmetry": "Ag", "relative_intensity": null, "raman_active": true, "kinetic_energy": "O 51%, Y 38%"}, {"frequency_cm-1": 200, "symmetry": "Bu (⊥ b)", "relative_intensity": 44, "raman_active": false, "kinetic_energy": "O 61%, Y 20%"}, {"frequency_cm-1": 204, "symmetry": "Au (∥ b)", "relative_intensity": 2, "raman_active": false, "kinetic_energy": "O 81%", "motion": "turns SiO₄ groups"}, {"frequency_cm-1": 211, "symmetry": "Bg", "relative_intensity": null, "raman_active": true, "kinetic_energy": "O 83%"}, {"frequency_cm-1": 220, "symmetry": "Au (∥ b)", "relative_intensity": 33, "raman_active": false, "kinetic_energy": "O 90%"}, {"frequency_cm-1": 228, "symmetry": "Bu (⊥ b)", "relative_intensity": 4, "raman_active": false, "kinetic_energy": "O 50%, Ti 28%, Y 21%"}, {"frequency_cm-1": 229, "symmetry": "Ag", "relative_intensity": null, "raman_active": true, "kinetic_energy": "O 42%, Y 36%"}, {"frequency_cm-1": 238, "symmetry": "Ag", "relative_intensity": null, "raman_active": true, "kinetic_energy": "O 40%, Ti 35%, Y 23%"}, {"frequency_cm-1": 249, "symmetry": "Bu (⊥ b)", "relative_intensity": 48, "raman_active": false, "kinetic_energy": "O 60%, Y 26%"}, {"frequency_cm-1": 250, "symmetry": "Bg", "relative_intensity": null, "raman_active": true, "kinetic_energy": "O 59%, Ti 38%"}, {"frequency_cm-1": 254, "symmetry": "Au (∥ b)", "relative_intensity": 36, "raman_active": false, "kinetic_energy": "O 83%"}, {"frequency_cm-1": 258, "symmetry": "Bg", "relative_intensity": null, "raman_active": true, "kinetic_energy": "O 78%"}, {"frequency_cm-1": 269, "symmetry": "Ag", "relative_intensity": null, "raman_active": true, "kinetic_energy": "O 90%"}, {"frequency_cm-1": 269, "symmetry": "Bu (⊥ b)", "relative_intensity": 7, "raman_active": false, "kinetic_energy": "O 72%, Ti 19%"}, {"frequency_cm-1": 284, "symmetry": "Au (∥ b)", "relative_intensity": 41, "raman_active": false, "kinetic_energy": "O 78%"}, {"frequency_cm-1": 289, "symmetry": "Bg", "relative_intensity": null, "raman_active": true, "kinetic_energy": "Ti 53%, O 32%"}, {"frequency_cm-1": 314, "symmetry": "Ag", "relative_intensity": null, "raman_active": true, "kinetic_energy": "O 73%"}, {"frequency_cm-1": 315, "symmetry": "Bu (⊥ b)", "relative_intensity": 17, "raman_active": false, "kinetic_energy": "O 75%, Ti 16%"}, {"frequency_cm-1": 318, "symmetry": "Bg", "relative_intensity": null, "raman_active": true, "kinetic_energy": "O 89%"}, {"frequency_cm-1": 335, "symmetry": "Ag", "relative_intensity": null, "raman_active": true, "kinetic_energy": "O 50%, Ti 46%"}, {"frequency_cm-1": 336, "symmetry": "Au (∥ b)", "relative_intensity": 27, "raman_active": false, "kinetic_energy": "O 83%"}, {"frequency_cm-1": 337, "symmetry": "Bu (⊥ b)", "relative_intensity": 31, "raman_active": false, "kinetic_energy": "O 53%, Ti 37%"}, {"frequency_cm-1": 343, "symmetry": "Bg", "relative_intensity": null, "raman_active": true, "kinetic_energy": "O 93%"}, {"frequency_cm-1": 355, "symmetry": "Bu (⊥ b)", "relative_intensity": 48, "raman_active": false, "kinetic_energy": "O 54%, Ti 42%"}, {"frequency_cm-1": 362, "symmetry": "Ag", "relative_intensity": null, "raman_active": true, "kinetic_energy": "O 54%, Ti 39%"}, {"frequency_cm-1": 364, "symmetry": "Au (∥ b)", "relative_intensity": 67, "raman_active": false, "kinetic_energy": "O 87%", "motion": "stretches Ti–O"}, {"frequency_cm-1": 371, "symmetry": "Bu (⊥ b)", "relative_intensity": 79, "raman_active": false, "kinetic_energy": "O 61%, Ti 35%"}, {"frequency_cm-1": 393, "symmetry": "Bg", "relative_intensity": null, "raman_active": true, "kinetic_energy": "O 90%"}, {"frequency_cm-1": 394, "symmetry": "Ag", "relative_intensity": null, "raman_active": true, "kinetic_energy": "O 83%"}, {"frequency_cm-1": 402, "symmetry": "Bu (⊥ b)", "relative_intensity": 8, "raman_active": false, "kinetic_energy": "O 83%"}, {"frequency_cm-1": 420, "symmetry": "Bu (⊥ b)", "relative_intensity": 98, "raman_active": false, "kinetic_energy": "O 64%, Ti 24%"}, {"frequency_cm-1": 423, "symmetry": "Au (∥ b)", "relative_intensity": 9, "raman_active": false, "kinetic_energy": "O 95%"}, {"frequency_cm-1": 430, "symmetry": "Ag", "relative_intensity": null, "raman_active": true, "kinetic_energy": "O 78%, Ti 17%"}, {"frequency_cm-1": 437, "symmetry": "Au (∥ b)", "relative_intensity": 30, "raman_active": false, "kinetic_energy": "O 65%, Ti 33%", "motion": "stretches Ti–O"}, {"frequency_cm-1": 453, "symmetry": "Ag", "relative_intensity": null, "raman_active": true, "kinetic_energy": "O 81%"}, {"frequency_cm-1": 463, "symmetry": "Bu (⊥ b)", "relative_intensity": 4, "raman_active": false, "kinetic_energy": "O 80%", "motion": "bends SiO₄ groups"}, {"frequency_cm-1": 473, "symmetry": "Bg", "relative_intensity": null, "raman_active": true, "kinetic_energy": "O 100%", "motion": "stretches Ti–O"}, {"frequency_cm-1": 484, "symmetry": "Ag", "relative_intensity": null, "raman_active": true, "kinetic_energy": "O 65%, Si 18%, Ti 16%", "motion": "bends SiO₄ groups"}, {"frequency_cm-1": 487, "symmetry": "Bg", "relative_intensity": null, "raman_active": true, "kinetic_energy": "O 97%", "motion": "stretches Ti–O"}, {"frequency_cm-1": 505, "symmetry": "Bg", "relative_intensity": null, "raman_active": true, "kinetic_energy": "O 98%", "motion": "stretches Ti–O"}, {"frequency_cm-1": 509, "symmetry": "Au (∥ b)", "relative_intensity": 100, "raman_active": false, "kinetic_energy": "O 76%, Ti 23%", "motion": "stretches Ti–O"}, {"frequency_cm-1": 514, "symmetry": "Bu (⊥ b)", "relative_intensity": 18, "raman_active": false, "kinetic_energy": "O 64%, Si 26%"}, {"frequency_cm-1": 524, "symmetry": "Bu (⊥ b)", "relative_intensity": 37, "raman_active": false, "kinetic_energy": "O 90%", "motion": "stretches Ti–O"}, {"frequency_cm-1": 533, "symmetry": "Au (∥ b)", "relative_intensity": 8, "raman_active": false, "kinetic_energy": "O 73%, Si 24%", "motion": "bends SiO₄ groups"}, {"frequency_cm-1": 537, "symmetry": "Ag", "relative_intensity": null, "raman_active": true, "kinetic_energy": "O 54%, Ti 31%"}, {"frequency_cm-1": 554, "symmetry": "Ag", "relative_intensity": null, "raman_active": true, "kinetic_energy": "O 90%", "motion": "stretches Ti–O"}, {"frequency_cm-1": 561, "symmetry": "Bu (⊥ b)", "relative_intensity": 26, "raman_active": false, "kinetic_energy": "O 79%", "motion": "bends SiO₄ groups"}, {"frequency_cm-1": 562, "symmetry": "Ag", "relative_intensity": null, "raman_active": true, "kinetic_energy": "O 54%, Ti 26%, Si 17%"}, {"frequency_cm-1": 563, "symmetry": "Bg", "relative_intensity": null, "raman_active": true, "kinetic_energy": "O 90%", "motion": "stretches Ti–O"}, {"frequency_cm-1": 585, "symmetry": "Bu (⊥ b)", "relative_intensity": 89, "raman_active": false, "kinetic_energy": "O 87%", "motion": "stretches Ti–O"}, {"frequency_cm-1": 588, "symmetry": "Bg", "relative_intensity": null, "raman_active": true, "kinetic_energy": "O 70%, Si 19%", "motion": "bends SiO₄ groups"}, {"frequency_cm-1": 641, "symmetry": "Bu (⊥ b)", "relative_intensity": 1, "raman_active": false, "kinetic_energy": "O 70%, Ti 29%", "motion": "stretches Ti–O"}, {"frequency_cm-1": 655, "symmetry": "Au (∥ b)", "relative_intensity": 20, "raman_active": false, "kinetic_energy": "O 93%", "motion": "stretches Ti–O"}, {"frequency_cm-1": 662, "symmetry": "Ag", "relative_intensity": null, "raman_active": true, "kinetic_energy": "O 80%, Ti 17%", "motion": "stretches Ti–O"}, {"frequency_cm-1": 710, "symmetry": "Bu (⊥ b)", "relative_intensity": 58, "raman_active": false, "kinetic_energy": "O 91%", "motion": "stretches Ti–O"}, {"frequency_cm-1": 722, "symmetry": "Ag", "relative_intensity": null, "raman_active": true, "kinetic_energy": "O 82%, Ti 17%", "motion": "stretches Ti–O"}, {"frequency_cm-1": 761, "symmetry": "Ag", "relative_intensity": null, "raman_active": true, "kinetic_energy": "O 91%", "motion": "stretches Ti–O"}, {"frequency_cm-1": 831, "symmetry": "Bg", "relative_intensity": null, "raman_active": true, "kinetic_energy": "O 59%, Si 40%", "motion": "stretches Si–O antisymmetrically"}, {"frequency_cm-1": 838, "symmetry": "Bu (⊥ b)", "relative_intensity": 48, "raman_active": false, "kinetic_energy": "O 82%, Si 18%", "motion": "stretches Si–O"}, {"frequency_cm-1": 868, "symmetry": "Au (∥ b)", "relative_intensity": 44, "raman_active": false, "kinetic_energy": "O 67%, Si 33%", "motion": "stretches Si–O antisymmetrically"}, {"frequency_cm-1": 894, "symmetry": "Ag", "relative_intensity": null, "raman_active": true, "kinetic_energy": "O 86%", "motion": "stretches Si–O"}, {"frequency_cm-1": 948, "symmetry": "Bu (⊥ b)", "relative_intensity": 40, "raman_active": false, "kinetic_energy": "O 72%, Si 27%", "motion": "stretches Si–O antisymmetrically"}, {"frequency_cm-1": 953, "symmetry": "Ag", "relative_intensity": null, "raman_active": true, "kinetic_energy": "O 70%, Si 29%", "motion": "stretches Si–O antisymmetrically"}, {"frequency_cm-1": 1062, "symmetry": "Ag", "relative_intensity": null, "raman_active": true, "kinetic_energy": "O 71%, Si 29%", "motion": "stretches Si–O antisymmetrically"}, {"frequency_cm-1": 1083, "symmetry": "Bu (⊥ b)", "relative_intensity": 83, "raman_active": false, "kinetic_energy": "O 70%, Si 29%", "motion": "stretches Si–O antisymmetrically"}]}, "structure": {"cell": {"a": 16.474, "b": 5.674, "c": 7.399, "beta": 111.08}, "sites": [["Y", "4i", 0.1045, 0, 0.6714], ["Y", "4i", 0.2139, 0, 0.3085], ["Ti", "4g", 0, 0.2412, 0], ["Ti", "4i", 0.4165, 0, 0.5454], ["Si", "4i", 0.3313, 0, 0.0046], ["O", "4h", 0, 0.2698, 0.5], ["O", "4i", 0.0112, 0, 0.1815], ["O", "4i", 0.2316, 0, 0.8721], ["O", "4i", 0.3454, 0, 0.2329], ["O", "4i", 0.4794, 0, 0.8119], ["O", "8j", 0.1256, 0.2591, 0.0485], ["O", "8j", 0.1636, 0.2525, 0.4842]], "relaxed_in": "r²SCAN", "starting_structure": "a guess, made by putting other elements into another crystal's structure, and relaxing or resizing it with learned potentials"}, "ground_state": {"method": "r²SCAN", "program": "dft", "energy_above_hull_meV_per_atom": 45, "magnetic_order": "none"}, "notes_on_the_results": {"notes": ["The second strongest line, at 420 cm⁻¹, is 98% as strong as the strongest, so a small error could make them change places.", "The Born charges, as means over directions and each element's atoms, are 4.09 for Y, 5.20 for Ti, 3.72 for Si and −2.48 for O. A line's dipole needn't follow from the mean Born charges, since their principal values run from 4.06 to 6.97 for Ti and from −4.57 to −1.08 for O."]}, "run_times": {"this_property": ["r²SCAN DFPT Γ-point phonons, permittivity and Born charges with their ground state (28 atoms, 36 k-points, further k-points of its own for the field's response): 2.1 min on 16 vCPUs (Intel Xeon).", "r²SCAN DFPT Γ-point phonons with their ground state (28 atoms, 120 k-points): 4.4 min on 16 vCPUs (Intel Xeon).", "Together these used 1.7 vCPU-hours."]}}